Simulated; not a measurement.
{"formula": "Gd2O2(CO3)", "space_group": "Ama2", "property": "refractive index and optical absorption", "method": {"name": "r²SCAN by independent particles, moved to HSE06's gap, without excitons, local fields, phonons or spin–orbit coupling", "program": "dft", "known_error": "We have no test on magnets, and in our tests on 54 other crystals with direct gaps over 1.2 eV, it missed the refractive index measured below the gap by 3% on average."}, "notes": ["In a magnet one shift for all transitions is crude, and those within an ion's own shell, which colour many such crystals, are missing. r²SCAN misplaces the f levels of Gd, so the transitions from or to them are unreliable.", "Coordinates of k are in the reciprocal axes of the conventional cell.", "The remaining notes are on the crystal's structure and ground state.", "The gap in r²SCAN is typically 20 to 30% too narrow, by our tests.", "r²SCAN can choose the wrong magnetic order, or give one to a crystal that really has none."], "values": {"refractive_index_at_long_wavelengths": 1.87, "electronic_permittivity": 3.49, "refractive_index_at_589_nm": 1.89, "refractive_index_at_589_nm_by_polarisation": {"along a": 1.92, "along b": 1.85, "along c": 1.9}, "birefringence_at_long_wavelengths": 0.065, "birefringence_at_589_nm": 0.067, "abbe_number": 51, "onset_of_direct_absorption_at_1_per_μm_eV": 6.22, "onset_above_band_gap_eV": 0.25, "onset_of_direct_absorption_at_10_per_μm_eV": 6.54, "direct_absorption_at_589_nm_per_μm": 0, "efficiency_of_an_ideal_solar_cell_0.5_μm_thick_by_direct_absorption_percent": 0.0}, "structure": {"cell": {"a": 15.332, "b": 6.688, "c": 3.951}, "sites": [["Gd", "8c", 0.0938, 0.1674, 0], ["C", "4b", 0.25, 0.0359, 0.3878], ["O", "4b", 0.25, 0.1254, 0.1043], ["O", "8c", 0.0573, 0.3318, 0.5024], ["O", "8c", 0.1757, 0.4932, 0.0225]], "relaxed_in": "r²SCAN", "starting_structure": "a guess, made by putting other elements into another crystal's structure, and relaxing or resizing it with learned potentials"}, "ground_state": {"method": "r²SCAN", "program": "dft", "energy_above_hull_meV_per_atom": 0, "magnetic_order": "antiferromagnetic"}, "notes_on_the_results": {"notes": ["Every transition is moved up by 1.42 eV, which makes the least direct gap 5.96 eV, as in HSE06. That is also its band gap.", "The transition across r²SCAN's least direct gap, at a point near k = (0.02, 0, 0.62), is weak: its Kane energy 2|p|²/m is 0.02 eV, as a mean over polarisations (0.00 along a, 0.05 along b and 0.00 along c). The first transition at that point whose mean Kane energy is 1 eV or more lies 1.51 eV higher.", "Some polarisation reaches 1 per μm at 6.16 eV, and at 6.30 eV all of them do, a spread of 0.13 eV. By axis, it is first reached at 6.21 eV along a, 6.30 eV along b and 6.16 eV along c.", "Up to 13 eV, the mean ε₂, smoothed by 0.1 eV, has peaks of 4.8 at 8.8 eV, 5.0 at 10.2 eV and 4.4 at 11.9 eV.", "The onsets share the error of HSE06's gap. In our tests on crystals other than halides to which it gave 4 to 6 eV, HSE06 missed 14 measured band gaps by 0.4 eV on average, nearly always too narrow, and 28 edges of absorption by as much, either way."]}, "run_times": {"this_property": ["HSE06 single point with band energies (16 atoms, 30 k-points, bands at 7 k-points, spin-polarised): 71 s on 16 vCPUs (Intel Xeon).", "r²SCAN single point with independent-particle optics (16 atoms, 200 k-points, 164 bands, k·p interpolation between the k-points, spin-polarised): 2.7 min on 16 vCPUs (Intel Xeon).", "r²SCAN single point with independent-particle optics (16 atoms, 200 k-points, 1 k-point for the optics, 78 empty bands, spin-polarised): 2.7 min on 16 vCPUs (Intel Xeon).", "Together these used 1.7 vCPU-hours."]}}